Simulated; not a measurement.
{"film": "amorphous InGaZnO₄ of low density (4.75 g/cm³)", "defect": "one F in place of an O", "series": "F atoms in place of O in amorphous InGaZnO₄ of low density (4.75 g/cm³), from site to site", "method": "Plane-wave PAW DFT in our DFT code, at the one k-point (¼, ¼, ¼) and at the film's own fixed lattice. r²SCAN found the structures, with the middle of a smooth cutoff at 330 eV in the searches and then at 540 eV. HSE06, DD-PBE0 and HISS are single points at those structures, at 510 eV. DD-PBE0 has 1/ε∞ = 0.337 of exact exchange, by the film's calculated ε∞, and HISS is a double range-separated hybrid. An even number of electrons was relaxed without spin, and then tested for a lower magnetic state in r²SCAN, but not in the hybrids. \"HSE06, relaxed\" is no single point, but has each structure converged again in HSE06. At each charge DFT relaxed starting structures about the site. Where a first round of those gave a form of the wanted sort, with an even number of electrons, a learned potential proposed more. The lowest form of that sort was taken, which needn't be the lowest in the cell. Where hops were searched, it then settled, step by step, into any lower minimum that it reaches with its charge kept, either over less than 0.2 eV or, if that minimum is no hop away, by a way no higher than its lowest hop. The film wasn't annealed about it. At +1 it's the ion F⁻ at the chosen O's site, or within 2.5 Å of it. At −1, r²SCAN searched for a form that traps two further electrons on metals, of which one lies within 4.2 Å of that site or of the ion. Where there is none, or the level (+1/−1) lies over the conduction edge, it's a shallow donor as far as this search shows, and any such trap is at most metastable. Its starts had the ion at or beside its site, so that form and level are for an ion that has had no time to diffuse away. Parting into a neutral vacancy and a distant ion is often lower, and is estimated apart, where both were calculated. That adds the vacancy's formation energy to that of the added ion that is its cell's lowest in r²SCAN, with no interaction or barrier. Charge 0 wasn't searched, since all three traps of one electron that we tested gave it to the band in a larger cell. A hop moves the defect by over 1.5 Å, or changes which anions are bonded to each other. It keeps its charge all the way, and in r²SCAN has a barrier back of at least 0.15 eV. Ways on which the charge leaves for a band weren't aimed at, and don't count. A move of under 2.5 Å counts only if the ion both loses a metal and gains one. Changing places with an O was hardly searched. A hop may only cross the void that it's in, and leaving that can take several times as much, so the lowest doesn't show how mobile it is. Its hops were aimed at places between the film's atoms. Most leave its own site vacant, though an O may move in. Those by way of a second vacancy, which may be far lower, weren't searched. A hop's barrier is r²SCAN's highest saddle over the start, with no zero-point energy or correction for images. Where it has several, those within 0.1 eV of that one were tested too, and some lower ones, as where its prefactor is large. Its rate adds the waiting time over any of them that lengthens the wait by a quarter or more in some method. An untested one may still be the slowest. A rate is along that one way, and counts no time in any minimum but the start. A hop's end may fall further. A single hop may be undone, so these aren't the activation energies of diffusion. Climbing-image nudged elastic bands (NEBs) ran towards the likeliest neighbouring minima. A saddle was sought at each hump, and any that converged was relaxed down both sides, until saddles, or NEBs with no hump, joined the two ends, or a few rounds had run. The lowest hops found are given, with each sort of end in turn. Rates are from harmonic transition-state theory with quantum modes and no thermal expansion, times Skodje and Truhlar's tunnelling factor for a parabolic barrier. A prefactor is one saddle's rate divided by exp(−barrier/kT), so it includes the zero-point energy, which the barrier leaves out. Every method's rate has r²SCAN's prefactor, in which any other mode within 15 cm⁻¹ of zero counts as 15. The modes are the whole cell's, at the lower cutoff. Structures and charges are r²SCAN's. A way that was still unjoined after a few rounds of NEBs was dropped, unless those put it under every joined hop, in which case more were run. In, Ga and Zn count as bonded to O, F or N within 2.65, 2.35 and 2.5 Å, and to Cl within 0.35 more. Two anions are bonded within 2.1 Å, or 2.3 with Cl. A metal's count of O leaves out an added O₂. Its bond to O is broken or made if it passes that length by 0.15 Å on both sides.", "film's_making": "The film is modelled by 8 cubic, periodic and stoichiometric cells of 168 atoms, with no surface and no hydrogen of their own. A learned potential cooled each from a melt, at 10 K/ps from 1,900 to 700 K, in a swollen box that it then released, which left it less dense, with wider voids. r²SCAN relaxed the cells to zero pressure, though a cube keeps a shear stress of about 1 GPa, and aged them: it put a vacancy (neutral, and +2) or a proton at each O, or a hydride beside each metal atom, relaxed, undid that and relaxed again, and kept any form that was over 0.04 eV lower with no O–O or metal–metal bond. A wider search can still find lower ones. A sputtered or ALD film isn't made so, and its structure may differ.", "known_errors": "At 14 sites of seven such defects in two compositions, r²SCAN's search was repeated with about twice the starts and paths. Two, of F and Cl in an O's place, found lower starts and hadn't ended. Of the others' 14 lowest barriers, eight stayed within 0.05 eV, and six fell, by 3 to 23%, so a lower hop is often missed. Converged again in cells four times as large, in r²SCAN at the lower cutoff, 13 barriers moved by 0.06 eV (root mean square; 4% of their mean), and one of them by about 20%. Another, which moves 26 atoms, didn't converge there. At the same structures, 94 r²SCAN barriers, none of them O₂'s, differed in VASP by 0.05 eV (root mean square; 4% of their mean), and the oxide ion's by 9%. Against the RPA at the same structures, 131 barriers of F, Cl, N₂ and the oxide ion differed by 8% in r²SCAN, 4% in HSE06, 5% in DD-PBE0 and 14% in HISS (root mean squares, over their mean of 1.3 eV). These defects' prefactors weren't tested, and nor was the harmonic approximation.", "lab_check": "We know of no measured barrier or rate that is surely this defect's, so these values are unchecked.", "cell": {"atoms": "In24 Ga24 Zn24 O96", "side_Å": 13.71, "film's_density_g/cm³": 4.75}, "site": "cell 4, site 97 (In2Zn), an O that was chosen at random, apart from its cell's others", "charges": [{"charge": "+1", "start": {"it_is": "a fluoride ion", "its_anions": [{"atom": "F", "its_metals_(and_how_many_O_each_has)": "Zn at 2.14 Å (3 O), In at 2.17 Å (4 O), Zn at 2.20 Å (3 O)", "Bader_charge_e": -0.78}]}, "search": "36 relaxations at neighbouring places, 16 NEBs and 18 saddles, some of which may be the same", "hops": [{"hop": "F moves to another place", "its_move_Å": 3.41, "its_metals": {"kept": "Zn", "lost": "InZn", "gained": "Ga"}, "from_its_site_at_the_start_and_the_end_Å": [0.7, 3.0], "an_O_ends_within_1_Å_of_where_it_was": false, "saddles_on_the_way": 3, "film's_change": {"furthest_move": "F by 3.41 Å", "move_over_0.5_Å": "1 F, 9 O, 3 Zn and 1 Ga", "bonds_broken": "1 In–O, 1 Ga–O and 2 Zn–O", "bonds_made": "1 Ga–O and 4 Zn–O"}, "saddle": {"its_unstable_mode_moves_most": "F", "its_anions": [{"atom": "F", "its_metals_(and_how_many_O_each_has)": "Zn at 1.81 Å (3 O)", "Bader_charge_e": -0.76}], "atoms_within_3.5_Å_of_the_moving_F_xyz": "F 0.00 0.00 0.00; Zn 0.27 -0.80 1.60; O 2.26 -0.59 1.89; O -0.04 -2.77 1.56; O 2.95 0.64 -1.41; In 3.28 -0.68 0.11; O 2.36 -2.47 -0.55", "imaginary_wavenumber_cm⁻¹": 54}, "end": {"it_is": "a fluoride ion", "its_anions": [{"atom": "F", "its_metals_(and_how_many_O_each_has)": "Zn at 1.92 Å (3 O), Ga at 1.95 Å (4 O)", "Bader_charge_e": -0.75}]}, "end_over_the_start_eV": {"r²SCAN": 0.17, "HSE06": 0.15, "DD-PBE0": 0.07, "HISS": 0.05, "HSE06, relaxed": 0.15}, "barrier_eV": {"r²SCAN": 0.68, "HSE06": 0.61, "DD-PBE0": 0.6, "HISS": 0.58, "HSE06, relaxed": 0.61}, "barrier's_range_across_methods": {"eV": 0.1, "percent_of_their_mean": 17}, "zero-point_change_eV": 0.0, "other_saddles_that_slow_it": [{"over_r²SCAN's_highest_eV": {"r²SCAN": -0.09, "HSE06": -0.07, "DD-PBE0": -0.09, "HISS": -0.08}, "imaginary_wavenumber_cm⁻¹": 75, "zero-point_change_eV": 0.01, "prefactor_THz": {"100 °C": 3.0, "250 °C": 3.2, "400 °C": 3.4}}], "rates": {"100 °C": {"prefactor_THz": 16.0, "log10_of_the_rate_per_second": {"r²SCAN": 3.9, "HSE06": 4.7, "DD-PBE0": 5.0, "HISS": 5.2, "HSE06, relaxed": 4.8}, "range_in_decades": 1.4}, "250 °C": {"prefactor_THz": 17.0, "log10_of_the_rate_per_second": {"r²SCAN": 6.4, "HSE06": 7.0, "DD-PBE0": 7.2, "HISS": 7.4, "HSE06, relaxed": 7.1}, "range_in_decades": 1.0}, "400 °C": {"prefactor_THz": 18.0, "log10_of_the_rate_per_second": {"r²SCAN": 7.8, "HSE06": 8.3, "DD-PBE0": 8.5, "HISS": 8.6, "HSE06, relaxed": 8.3}, "range_in_decades": 0.7}}, "notes": ["Its rates count the other saddle given too, while the barrier and the prefactor beside them are those of r²SCAN's highest alone. A height over it is from single points at both saddles, as the search left them, with spin tested only at a narrow gap. Relaxed HSE06 takes HSE06's.", "Much of the cell rearranges on the way, so its barrier and prefactor may depend strongly on the cell's size."]}], "barriers_of_the_other_hops_that_were_found,_in_r²SCAN_at_the_lower_cutoff_eV": [1.2, 1.22, 1.77, 2.32], "notes": ["r²SCAN's search also met a minimum 0.24 eV under the start, with the defect 6.1 Å away and 8 of the atoms moved by over 0.5 Å."]}], "note_on_the_runs": "A run of rough relaxations has up to four, with the time of all and the steps of the longest.", "run_times": ["rough r²SCAN relaxations of a search, in our DFT code, 10 runs (168 atoms): 574 to 2,140 s each on 4 vCPUs (AMD EPYC, Intel Xeon).", "rough r²SCAN bands, with their saddles and descents, in our DFT code, 16 runs (168 atoms): 294 to 6,881 s each on 4 vCPUs (AMD EPYC, Intel Xeon).", "r²SCAN saddle search and single point, in our DFT code (168 atoms): 1,001 s on 8 vCPUs (Intel Xeon).", "single points in HSE06, DD-PBE0, HISS, with the search for lower states, in our DFT code, 2 runs (168 atoms): 50 to 66 s each on one H100.", "HSE06 saddle search and single point, in our DFT code (168 atoms): 35 s on one H100.", "r²SCAN relaxation and single point, in our DFT code (168 atoms): 810 s on 8 vCPUs (Intel Xeon).", "HSE06 relaxation and single point, in our DFT code (168 atoms): 839 s on 16 vCPUs (Intel Xeon).", "the whole cell's rough r²SCAN force constants, by finite differences, in our DFT code, 2 runs (168 atoms): 18,396 to 19,665 s each on 4 vCPUs (AMD EPYC).", "the whole cell's rough r²SCAN force constants, by finite differences, in our DFT code (168 atoms): 226 s on one H100.", "single points in r²SCAN, HSE06, DD-PBE0, HISS, with the search for lower states, in our DFT code, 2 runs (168 atoms): 48 to 50 s each on one H100."]}